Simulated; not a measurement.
{"material": "Pnma MoGe₂(001) on P-4m2 HgCdTe₂(100) [zincblende (110)]", "family": "metals on semiconductors and insulators", "design": {"substrate": "HgCdTe2", "film": "MoGe2", "fit": 1}, "method": "One abrupt interface between two stoichiometric slabs in vacuum, at 0 K, with the film strained to the substrate. Indices are on the axes of each space group's standard setting. Each crystal was relaxed beforehand in r²SCAN+rVV10 in VASP. The learned potential PET-MAD ranked its faces and endings, and with D3 chose the arrangement, and but for magnetic metals and some other magnets set the film's thinning and inner displacements and each slab's far face, which DFT holds as they are. r²SCAN+rVV10 in our DFT code (PAW, 480 eV, dipole correction) relaxed up to 6 Å on each side of the interface, and the same atoms of each slab alone, for up to three pairs of endings. The values are those of the pair with the highest work of separation less the cost of its two cuts, which is the potential's less what the bare slabs gain in DFT. Band edges are those of the unstrained bulk crystals in HSE06, plus any spin–orbit shift from r²SCAN in VASP, lined up by the atoms' potentials in each slab's middle, and followed to the interface along any field there.", "check_against_measurements": {"summary": "The barriers were compared with published measurements on 249 pairs, whatever face was measured and with a pair's two barriers related by its measured gap, and were 0.45 eV off for electrons and 0.53 for holes (root mean square), with the largest misses on wide gaps. Their differences between two substrates under one metal beat predicting none, though for electrons only narrowly without the gaps of over 5 eV, but those between two metals on one substrate didn't: they were 0.44 eV off against 0.38, though 70% of those measured at 0.2 eV or more had the right sign. The works were compared with those of 62 pairs, mostly from liquid drops on ceramics or glass and then raised by 28% (the median by which the solid metals' calculated surface energies exceed their liquids' measured surface tensions), and were 0.76 J/m² too high on average, most of all on nitrides, SiC and diamond, and their differences were worse than predicting none (1.04 against 0.54 J/m²). The dipole is unchecked. Where two metals' barriers were calculated to differ by 0.65 eV or more, the measured difference was typically a third of that, so a ranking of metals is the calculation's, and may not hold in real contacts. The 25 electron barriers that were calculated at 0.6 eV or less, with 1.5 eV or more for holes, were 0.5 eV too low on average. About a fifth of the library was added after this comparison: most of its magnets, ordered alloys and semimetals, every crystal of over 24 atoms, and those with Pr, Nd or a noble gas. Eleven electron barriers with those metals, seven of them Cr's, were then 0.77 eV off, or 0.43 without Cr on BN, which was 2.2 eV too low. Three more were stopped unfinished.", "properties": {"electron barrier": {"bar": "missed, with an error in a change of substrate of 0.63 eV, against a bar of 0.40 and 1.31 for predicting no change", "least_change_taken_as_resolved": "0.65 eV"}, "hole barrier": {"bar": "missed, with an error in a change of substrate of 0.80 eV, against a bar of 0.40 and 1.71 for predicting no change", "least_change_taken_as_resolved": "0.8 eV"}}, "failed": {"a barrier's change between two metals on one substrate": "an error of 0.44 eV, against a bar of 0.40 and 0.38 for predicting no change", "work of separation": "an error in a change of 1.04 J/m², against a bar of 0.45 and 0.54 for predicting no change"}}, "known_limit": "Against measurements of liquid metals on crystals with a gap, this method's works of separation did worse than predicting no change. They are those of ideal, clean faces, and can be many times the measured ones, above all on diamond, SiC and nitrides.", "warnings": ["Spin–orbit coupling may close or invert HgCdTe₂'s gap, which these edges don't allow for, so they may be out by a few tenths of an eV.", "Under this face, HgCdTe₂'s ordered cell has planes with unlike shares of Hg and Cd, where a random alloy's are alike. So its bare levels and the values belong to this ordering and ending, and needn't be the alloy's.", "HgCdTe₂ is a small ordered cell, which stands for a crystal whose mixed atoms are usually disordered. Its gap and band edges may differ from a random one's by a few tenths of an eV.", "Nothing tests how far the two crystals would react in time, or whether this interface could be grown. Other faces, endings or oxygen contents can give very different values."], "caution": "Some of these results are doubtful; see the notes after them.", "substrate": {"formula": "HgCdTe2", "space_group": "P-4m2", "lattice_lengths_A": [4.609, 4.609, 6.555], "face": "(100)", "cells_in_the_ending": 1, "outer_planes_before_relaxing": "HgTe, CdTe at 2.3 Å", "on_the_relaxed_bare_face": "each element's outermost atom lies at a depth of 0.0 Å for Te, 0.8 Å for Hg and 2.4 Å for Cd", "hse06_gap_eV": 0.43, "r2scan_rvv10_gap_without_spin_orbit_coupling_eV": 0.29, "spin_orbit_coupling_included": true, "bare_ionisation_energy_eV": 5.21, "bare_electron_affinity_eV": 4.78}, "film": {"formula": "MoGe2", "space_group": "Pnma", "lattice_lengths_A": [6.334, 3.451, 8.56], "face": "(001)", "cells_in_the_ending": 1, "outer_planes_before_relaxing": "Ge, Mo at 0.3 Å, Mo at 1.7 Å, Ge at 2.0 Å", "on_the_relaxed_bare_face": "each element's outermost atom lies at a depth of 0.0 Å for Ge and 0.2 Å for Mo", "note": "The lattice lengths are the unstrained crystal's, and the bare levels the strained film's.", "bare_work_function_eV": 4.29}, "fit": "4 cells of MoGe₂(001) on 3 of HgCdTe₂(100), with [100] along [001], in 90.6 Å² and 132 atoms; the film is strained by +3.5% and +0.2% in the plane and −0.6% along its normal", "values": {"electron_barrier_eV": -0.35, "hole_barrier_eV": 0.78, "work_of_separation_J_per_m2": 1.67, "shortest_distance_across_A": 2.68, "interface_dipole_eV": -0.14}, "standard_errors": {"work_of_separation_J_per_m2": 0.06, "electron_barrier_eV": 0.35, "hole_barrier_eV": 0.35, "interface_dipole_eV": 0.35}, "definitions": {"electron_barrier_eV": "The substrate's conduction edge less the Fermi level.", "hole_barrier_eV": "The Fermi level less the substrate's valence edge.", "work_of_separation_J_per_m2": "The energy to part the interface into two relaxed slabs, with the film still strained.", "shortest_distance_across_A": "The shortest distance between an atom of the substrate and one of the film.", "interface_dipole_eV": "How far joining raises the film's levels against the substrate's, from where a common vacuum level puts them.", "standard_errors": "Rough allowances for tied endings, a field in a slab, charge in r²SCAN's bands or a semimetal's gap on the k-mesh. They aren't statistical, and leave out the method's own error."}, "search": ["the learned potential PET-MAD, with D3's dispersion, relaxed 64 placings of 4 pairs of endings, and has a work of separation of 1.63 J/m² for this one", "HgCdTe₂ ends, before relaxing and in one cell of its face, in HgTe, CdTe at 2.3 Å", "MoGe₂ ends, before relaxing and in one cell of its face, in Ge, Mo at 0.3 Å, Mo at 1.7 Å, Ge at 2.0 Å", "HgCdTe₂'s indices are on its ordered cell's axes, and its (100) is the (110) face of its parent zincblende"], "other_endings": ["in the same DFT with HgCdTe₂ ending in CdTe, HgTe at 2.3 Å, which ranks 0.12 J/m² behind: electron barrier −0.28 eV, hole barrier 0.72 eV, dipole −0.09 eV and work of separation 1.55 J/m², with a bare ionisation energy of 5.10 eV for HgCdTe₂ and Mo–Te nearest across (its joined cell's furthest atom, of Cd, moved 0.89 Å; less sure, for charge in r²SCAN's own bands and a negative barrier)", "in the same DFT with HgCdTe₂ ending in CdTe, HgTe at 2.3 Å and MoGe₂ ending in Ge, Ge at 0.7 Å, Ge at 1.5 Å, Mo at 1.8 Å, which ranks 0.82 J/m² behind: electron barrier −0.29 eV, hole barrier 0.72 eV, dipole +0.59 eV and work of separation 0.81 J/m², with a bare ionisation energy of 5.10 eV for HgCdTe₂, a bare work function of 4.97 eV for MoGe₂ and Ge–Te nearest across (its joined cell's furthest atom, of Cd, moved 0.83 Å; less sure, for charge in r²SCAN's own bands and a negative barrier)", "another pair of endings ties with the first, in this ranking or in the potential's alone, so its values could have come first"], "bonding": "shortest distance across 2.68 Å (Mo–Te, the film's atom first); contacts within 1.17 times their covalent radii and 0.7 Å of both atoms' shortest: Mo–Te 6.6 per nm² at 2.68–2.95 Å, Mo–Hg 6.6 per nm² at 2.79–2.95 Å, Ge–Hg 1.1 per nm² at 2.84 Å, Ge–Te 1.1 per nm² at 2.90 Å", "structure": {"cell_A": [[0.0, 6.555, 0.0], [-13.827, 0.0, 0.0], [0.0, 0.0, 48.0]], "symbols": "Cd Te Hg Te Cd Te Hg Te Cd Te Hg Te Cd Te Hg Te Cd Te Hg Te Cd Te Hg Te Cd Te Hg Te Cd Te Hg Te Cd Te Hg Te Cd Te Hg Te Cd Te Hg Te Cd Te Hg Te Cd Te Hg Te Cd Te Hg Te Cd Te Hg Te Ge Ge Ge Mo Mo Ge Ge Ge Ge Mo Mo Ge Ge Ge Ge Mo Mo Ge Ge Ge Ge Mo Mo Ge Ge Ge Ge Mo Mo Ge Ge Ge Ge Mo Mo Ge Ge Ge Ge Mo Mo Ge Ge Ge Ge Mo Mo Ge Ge Ge Ge Mo Mo Ge Ge Ge Ge Mo Mo Ge Ge Ge Ge Mo Mo Ge Ge Ge Ge Mo Mo Ge", "substrate_atoms": 60, "positions_from_the_learned_potential_A": [[-6.91, 2.85, 7.58], [-9.21, 1.51, 6.76], [-9.22, 0.12, 9.19], [-6.91, 4.98, 9.35], [-6.91, 3.28, 11.61], [-9.22, 1.65, 11.61], [-9.22, 0.0, 13.91], [-6.91, 4.91, 13.91], [-6.91, 3.28, 16.22], [-9.22, 1.65, 16.22], [-9.22, 0.0, 18.52], [-6.91, 4.91, 18.52], [-6.91, 3.28, 20.83], [-9.22, 1.65, 20.83], [-9.22, 0.0, 23.13], [-6.91, 4.91, 23.13], [-6.89, 3.14, 25.21], [-9.22, 1.68, 25.41], [-8.7, 0.81, 28.02], [-6.9, 5.06, 27.32], [-2.3, 2.85, 7.58], [-4.61, 1.51, 6.76], [-4.61, 0.12, 9.19], [-2.3, 4.98, 9.35], [-2.3, 3.28, 11.61], [-4.61, 1.65, 11.61], [-4.61, 0.0, 13.91], [-2.3, 4.91, 13.91], [-2.3, 3.28, 16.22], [-4.61, 1.65, 16.22], [-4.61, 0.0, 18.52], [-2.3, 4.91, 18.52], [-2.3, 3.28, 20.83], [-4.61, 1.65, 20.83], [-4.61, 0.0, 23.13], [-2.3, 4.91, 23.13], [-2.22, 3.26, 25.46], [-4.57, 1.68, 25.41], [-5.09, 0.81, 28.02], [-3.1, 5.24, 27.37], [-11.52, 2.85, 7.58], [-13.82, 1.51, 6.76], [-13.82, 0.12, 9.19], [-11.52, 4.98, 9.35], [-11.52, 3.28, 11.61], [0.0, 1.65, 11.61], [0.0, 0.0, 13.91], [-11.52, 4.91, 13.91], [-11.52, 3.28, 16.22], [0.0, 1.65, 16.22], [0.0, 0.0, 18.52], [-11.52, 4.91, 18.52], [-11.52, 3.28, 20.83], [0.0, 1.65, 20.83], [0.0, 0.0, 23.13], [-11.52, 4.91, 23.13], [-11.57, 3.26, 25.46], [-13.81, 1.54, 25.64], [-13.82, 6.5, 28.13], [-10.69, 5.25, 27.37], [-3.42, 2.18, 41.24], [-5.15, 3.83, 40.48], [-3.43, 6.02, 39.41], [-5.16, 1.4, 39.24], [-5.16, 4.62, 37.97], [-3.43, 2.57, 37.62], [-5.16, 0.59, 36.83], [-3.43, 5.39, 36.14], [-5.16, 3.39, 35.38], [-3.43, 1.35, 35.04], [-3.44, 4.64, 33.69], [-5.17, 0.13, 33.32], [-3.43, 2.11, 32.59], [-5.15, 3.9, 31.86], [-3.38, 5.86, 31.02], [-5.17, 1.37, 30.78], [-5.08, 4.57, 29.35], [-3.39, 2.64, 29.4], [-6.88, 2.18, 41.24], [-8.61, 3.83, 40.48], [-6.89, 6.02, 39.41], [-8.62, 1.4, 39.24], [-8.62, 4.62, 37.97], [-6.89, 2.57, 37.62], [-8.62, 0.59, 36.83], [-6.89, 5.39, 36.14], [-8.62, 3.39, 35.38], [-6.89, 1.35, 35.04], [-6.89, 4.64, 33.67], [-8.61, 0.13, 33.32], [-6.89, 2.14, 32.6], [-8.63, 3.9, 31.86], [-6.89, 5.84, 31.0], [-8.61, 1.37, 30.78], [-8.7, 4.57, 29.35], [-6.89, 2.67, 29.33], [-10.34, 2.18, 41.24], [-12.06, 3.83, 40.48], [-10.34, 6.02, 39.41], [-12.07, 1.4, 39.24], [-12.07, 4.62, 37.97], [-10.34, 2.57, 37.62], [-12.07, 0.59, 36.83], [-10.34, 5.39, 36.14], [-12.07, 3.39, 35.38], [-10.35, 1.35, 35.04], [-10.34, 4.64, 33.69], [-12.07, 0.12, 33.34], [-10.35, 2.11, 32.59], [-12.06, 3.87, 31.92], [-10.4, 5.86, 31.03], [-12.11, 1.37, 30.79], [-12.15, 4.54, 29.49], [-10.39, 2.64, 29.4], [-13.79, 2.18, 41.24], [-1.69, 3.83, 40.48], [-13.8, 6.02, 39.41], [-1.7, 1.4, 39.24], [-1.7, 4.62, 37.97], [-13.8, 2.57, 37.62], [-1.7, 0.59, 36.83], [-13.8, 5.39, 36.14], [-1.7, 3.39, 35.38], [-13.8, 1.35, 35.04], [-13.8, 4.63, 33.71], [-1.7, 0.12, 33.34], [-13.8, 2.12, 32.61], [-1.72, 3.87, 31.92], [-13.8, 5.83, 31.13], [-1.68, 1.37, 30.79], [-1.64, 4.53, 29.49], [-13.8, 2.66, 29.26]], "relaxed_positions_A": [[-6.91, 2.85, 7.58], [-9.21, 1.51, 6.76], [-9.22, 0.12, 9.19], [-6.91, 4.98, 9.35], [-6.91, 3.28, 11.61], [-9.22, 1.65, 11.61], [-9.22, 0.0, 13.91], [-6.91, 4.91, 13.91], [-6.91, 3.28, 16.22], [-9.22, 1.65, 16.22], [-9.22, 0.0, 18.52], [-6.91, 4.91, 18.52], [-6.91, 3.28, 20.83], [-9.22, 1.65, 20.83], [-9.22, 0.0, 23.13], [-6.91, 4.91, 23.13], [-6.9, 3.01, 25.12], [-9.24, 1.6, 25.44], [-8.7, 0.76, 28.1], [-6.9, 4.79, 27.35], [-2.3, 2.85, 7.58], [-4.61, 1.51, 6.76], [-4.61, 0.12, 9.19], [-2.3, 4.98, 9.35], [-2.3, 3.28, 11.61], [-4.61, 1.65, 11.61], [-4.61, 0.0, 13.91], [-2.3, 4.91, 13.91], [-2.3, 3.28, 16.22], [-4.61, 1.65, 16.22], [-4.61, 0.0, 18.52], [-2.3, 4.91, 18.52], [-2.3, 3.28, 20.83], [-4.61, 1.65, 20.83], [-4.61, 0.0, 23.13], [-2.3, 4.91, 23.13], [-2.24, 3.23, 25.43], [-4.57, 1.59, 25.44], [-5.09, 0.76, 28.1], [-3.0, 5.18, 27.4], [-11.52, 2.85, 7.58], [-13.82, 1.51, 6.76], [-13.82, 0.12, 9.19], [-11.52, 4.98, 9.35], [-11.52, 3.28, 11.61], [0.0, 1.65, 11.61], [0.0, 0.0, 13.91], [-11.52, 4.91, 13.91], [-11.52, 3.28, 16.22], [0.0, 1.65, 16.22], [0.0, 0.0, 18.52], [-11.52, 4.91, 18.52], [-11.52, 3.28, 20.83], [0.0, 1.65, 20.83], [0.0, 0.0, 23.13], [-11.52, 4.91, 23.13], [-11.56, 3.23, 25.43], [-13.81, 1.55, 25.61], [-13.81, 6.63, 28.18], [-10.79, 5.18, 27.4], [-3.43, 2.27, 41.26], [-5.15, 3.92, 40.51], [-3.44, 6.11, 39.43], [-5.16, 1.49, 39.26], [-5.16, 4.71, 37.99], [-3.43, 2.66, 37.64], [-5.16, 0.68, 36.85], [-3.44, 5.48, 36.16], [-5.17, 3.48, 35.4], [-3.44, 1.44, 35.06], [-3.44, 4.73, 33.7], [-5.17, 0.21, 33.36], [-3.45, 2.18, 32.61], [-5.15, 3.97, 31.9], [-3.38, 5.96, 31.13], [-5.16, 1.43, 30.8], [-5.06, 4.69, 29.44], [-3.37, 2.8, 29.46], [-6.88, 2.27, 41.26], [-8.61, 3.92, 40.51], [-6.89, 6.11, 39.43], [-8.62, 1.49, 39.26], [-8.62, 4.71, 37.99], [-6.89, 2.66, 37.64], [-8.62, 0.68, 36.85], [-6.89, 5.48, 36.16], [-8.62, 3.48, 35.4], [-6.89, 1.44, 35.06], [-6.89, 4.73, 33.67], [-8.62, 0.21, 33.36], [-6.89, 2.2, 32.6], [-8.64, 3.97, 31.9], [-6.89, 5.94, 31.1], [-8.62, 1.43, 30.8], [-8.73, 4.69, 29.44], [-6.89, 2.83, 29.49], [-10.34, 2.27, 41.26], [-12.07, 3.92, 40.51], [-10.35, 6.11, 39.43], [-12.08, 1.49, 39.26], [-12.08, 4.71, 37.99], [-10.35, 2.66, 37.64], [-12.08, 0.68, 36.85], [-10.35, 5.48, 36.16], [-12.08, 3.48, 35.4], [-10.35, 1.44, 35.06], [-10.34, 4.73, 33.7], [-12.07, 0.2, 33.39], [-10.34, 2.18, 32.61], [-12.07, 3.94, 31.97], [-10.41, 5.96, 31.13], [-12.11, 1.43, 30.83], [-12.25, 4.63, 29.57], [-10.42, 2.8, 29.46], [-13.8, 2.27, 41.26], [-1.7, 3.92, 40.51], [-13.81, 6.11, 39.43], [-1.71, 1.49, 39.26], [-1.71, 4.71, 37.99], [-13.8, 2.66, 37.64], [-1.71, 0.68, 36.85], [-13.81, 5.48, 36.16], [-1.71, 3.48, 35.4], [-13.81, 1.44, 35.06], [-13.81, 4.72, 33.73], [-1.71, 0.2, 33.39], [-13.81, 2.18, 32.63], [-1.72, 3.94, 31.97], [-13.81, 5.95, 31.24], [-1.68, 1.43, 30.83], [-1.54, 4.63, 29.57], [-13.81, 2.7, 29.28]], "largest_force_eV_per_A": 0.052}, "notes_on_the_results": {"warnings": ["The Fermi level has reached r²SCAN's own conduction band, whose carriers hold it back, so the barriers are less sure. The edges are read just behind the relaxed atoms.", "A negative barrier's size isn't reliable, since the edges were corrected after the charge had settled, and the k-mesh misses the band's extremum. It means that there is little or no barrier, and that the other is about the gap."]}, "run_times": ["structure search with the learned potential PET-MAD and D3 (132 atoms): 390 s on 16 vCPUs (AMD EPYC).", "r²SCAN+rVV10 potentials and edges of a bulk crystal in our DFT code (4 atoms): 4 s on 16 vCPUs (AMD EPYC).", "HSE06 band edges of a bulk crystal in our DFT code (4 atoms): 8 s on 16 vCPUs (AMD EPYC).", "r²SCAN+rVV10 relaxation of a slab in our DFT code, 7 runs (60 to 132 atoms): 67 to 1,636 s each on 16 vCPUs (AMD EPYC, Intel Xeon).", "r²SCAN+rVV10 single point of a slab in our DFT code, 7 runs (60 to 132 atoms): 69 to 555 s each on 16 vCPUs (AMD EPYC)."]}